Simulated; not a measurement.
{"step": "SiH* → H* + Si*", "face": "Pt(111)", "method": "r²SCAN+rVV10 single points in two plane-wave PAW programs, our DFT code and VASP 6.6.1 (at 600 eV, mostly on its GW or hard potentials, with real-space projectors and from a rough start in RPBE), on a saddle and the minima on its two sides, as rev-vdW-DF2 made them from a learned potential's path. They share the slab of 76 atoms, the k-mesh and the smearing. Both values are without spin, so that they can be compared. rev-vdW-DF2 found no moment at the saddle, though r²SCAN may have a lower, magnetic state. The minima needn't be the lowest states of the reactants and products, and a star marks what is adsorbed. This tests the programs, and says nothing of the functional's own error.", "bonded": {"before": "Si to 3 Pt", "top": "Si to 3 Pt", "after": "Si to 3 Pt; H to 2 Pt"}, "top_above_the_minimum_before_it_eV": {"our DFT code": 0.837, "VASP": 0.838, "difference": "0.001 eV, 0.1% of their mean size"}, "top_above_the_minimum_after_it_eV": {"our DFT code": 0.669, "VASP": 0.675, "difference": "0.006 eV, 0.9% of their mean size"}, "run_times": ["r²SCAN+rVV10 single point on a slab in our DFT code, with a search for lower electronic states, 3 runs (78 atoms): 227 to 393 s each on 16 vCPUs (AMD EPYC)."]}